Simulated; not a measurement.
{"material": "Pm-3m LaCd(110) on P-31m CdAs₂O₆(10-11)", "family": "metals on semiconductors and insulators", "design": {"substrate": "CdAs2O6", "film": "LaCd", "fit": 1}, "method": "One abrupt interface between two stoichiometric slabs in vacuum, at 0 K, with the film strained to the substrate. Each crystal was relaxed beforehand in r²SCAN+rVV10 in VASP. The learned potential PET-MAD ranked its faces and endings, and with D3 chose the arrangement, and but for a ferromagnet set the film's thinning and inner displacements and each slab's far face, which DFT holds as they are. r²SCAN+rVV10 in our DFT code (PAW, 480 eV, dipole correction) relaxed up to 6 Å on each side of the interface, and the same atoms of each slab alone, for up to three pairs of endings. The values are those of the pair with the highest work of separation less what its two cuts cost in the potential. Band edges are those of the unstrained bulk crystals in HSE06, plus any spin–orbit shift from r²SCAN in VASP, lined up by the atoms' potentials in each slab's middle, and followed to the interface along any field there.", "check_against_measurements": {"summary": "The barriers were compared with published measurements on 249 pairs, whatever face was measured and with a pair's two barriers related by its measured gap, and were 0.45 eV off for electrons and 0.53 for holes (root mean square), with the largest misses on wide gaps. Their differences between two substrates under one metal beat predicting none, though for electrons only narrowly without the gaps of over 5 eV, but those between two metals on one substrate didn't: they were 0.44 eV off against 0.38, though 70% of those measured at 0.2 eV or more had the right sign. The works were compared with those of 62 pairs, mostly from liquid drops on ceramics or glass and then raised by 28% (the median by which the solid metals' calculated surface energies exceed their liquids' measured surface tensions), and were 0.76 J/m² too high on average, most of all on nitrides, SiC and diamond, and their differences were worse than predicting none (1.04 against 0.54 J/m²). The dipole is unchecked. Where two metals' barriers were calculated to differ by 0.65 eV or more, the measured difference was typically a third of that, so a ranking of metals is the calculation's, and may not hold in real contacts. The 25 electron barriers that were calculated at 0.6 eV or less, with 1.5 eV or more for holes, were 0.5 eV too low on average. About a fifth of the library was added after this comparison: most of its magnets, ordered alloys and semimetals, every crystal of over 24 atoms, and those with Pr, Nd or a noble gas. Eleven electron barriers with those metals, seven of them Cr's, were then 0.77 eV off, or 0.43 without Cr on BN, which was 2.2 eV too low. Three more were stopped unfinished.", "properties": {"electron barrier": {"bar": "missed, with an error in a change of substrate of 0.63 eV, against a bar of 0.40 and 1.31 for predicting no change", "least_change_taken_as_resolved": "0.65 eV"}, "hole barrier": {"bar": "missed, with an error in a change of substrate of 0.80 eV, against a bar of 0.40 and 1.71 for predicting no change", "least_change_taken_as_resolved": "0.8 eV"}}, "failed": {"a barrier's change between two metals on one substrate": "an error of 0.44 eV, against a bar of 0.40 and 0.38 for predicting no change", "work of separation": "an error in a change of 1.04 J/m², against a bar of 0.45 and 0.54 for predicting no change"}}, "warnings": ["Nothing tests whether the two crystals would react, or whether this interface could be grown. Other faces, endings or oxygen contents can give very different values."], "caution": "Some of these results are doubtful; see the notes after them.", "substrate": {"formula": "CdAs2O6", "space_group": "P-31m", "lattice_lengths_A": [4.844, 4.844, 4.877], "face": "(10-11)", "cells_in_the_ending": 1, "outer_planes_before_relaxing": "O₂, AsO at 0.7 Å, CdO at 1.2 Å, As at 1.6 Å", "hse06_gap_eV": 4.22, "spin_orbit_coupling_included": true, "bare_ionisation_energy_eV": 9.31, "bare_electron_affinity_eV": 5.09}, "film": {"formula": "LaCd", "space_group": "Pm-3m", "lattice_lengths_A": [3.905, 3.905, 3.905], "face": "(110)", "cells_in_the_ending": 1, "outer_planes_before_relaxing": "LaCd, LaCd at 2.8 Å", "bare_work_function_eV": 3.16}, "fit": "6 cells of LaCd(110) on 4 of CdAs₂O₆(10-11), with [1-12] along [1-210], in 124.7 Å² and 276 atoms; the film is strained by +1.3% and −4.9% in the plane and +1.8% along its normal", "values": {"electron_barrier_eV": 0.12, "hole_barrier_eV": 4.1, "work_of_separation_J_per_m2": 3.89, "shortest_distance_across_A": 2.16, "interface_dipole_eV": -2.06}, "standard_errors": {"electron_barrier_eV": 0.2, "hole_barrier_eV": 0.2}, "definitions": {"electron_barrier_eV": "The substrate's conduction edge less the Fermi level.", "hole_barrier_eV": "The Fermi level less the substrate's valence edge.", "work_of_separation_J_per_m2": "The energy to part the interface into two relaxed slabs, with the film still strained.", "shortest_distance_across_A": "The shortest distance between an atom of the substrate and one of the film.", "interface_dipole_eV": "How far joining raises the film's levels against the substrate's, from where a common vacuum level puts them.", "standard_errors": "Rough allowances for tied endings, a field in a slab or charge in r²SCAN's bands. They aren't statistical, and leave out the method's own error."}, "search": ["the learned potential PET-MAD, with D3's dispersion, relaxed 32 placings, and has a work of separation of 3.30 J/m² for this one", "CdAs₂O₆ ends, before relaxing and in one cell of its face, in O₂, AsO at 0.7 Å, CdO at 1.2 Å, As at 1.6 Å", "LaCd ends, before relaxing and in one cell of its face, in LaCd, LaCd at 2.8 Å"], "other_endings": [], "bonding": "shortest distance across 2.16 Å (La–O, the film's atom first); contacts within 1.17 times their covalent radii and 0.7 Å of both atoms' shortest: La–O 16.0 per nm² at 2.16–2.78 Å, Cd–O 2.4 per nm² at 2.31–2.43 Å, Cd–Cd 0.8 per nm² at 2.80 Å, La–As 1.6 per nm² at 2.84–2.96 Å, Cd–As 1.6 per nm² at 2.98–2.99 Å", "structure": {"cell_A": [[-9.688, 0.0, 0.0], [0.0, -12.866, 0.0], [0.0, 0.0, 44.8]], "symbols": "O O As O Cd O As O O O O As O Cd O As O O O O As O Cd O As O O O O As O Cd O As O O O O As O Cd O As O O O O As O Cd O As O O O O As O Cd O As O O O O As O Cd O As O O O O As O Cd O As O O O O As O Cd O As O O O O As O Cd O As O O O O As O Cd O As O O O O As O Cd O As O O O O As O Cd O As O O O O As O Cd O As O O O O As O Cd O As O O O O As O Cd O As O O O O As O Cd O As O O O O As O Cd O As O O O O As O Cd O As O O O O As O Cd O As O O O O As O Cd O As O O O O As O Cd O As O O O O As O Cd O As O O La Cd La Cd La Cd La Cd La Cd La Cd La Cd La Cd La Cd La Cd La Cd La Cd La Cd La Cd La Cd La Cd La Cd La Cd La Cd La Cd La Cd La Cd La Cd La Cd La Cd La Cd La Cd La Cd La Cd La Cd", "substrate_atoms": 216, "positions_from_the_learned_potential_A": [[-3.91, -3.65, 6.64], [-2.91, -6.12, 6.66], [-7.37, -4.62, 7.32], [-6.4, -3.0, 7.3], [-7.11, -0.76, 7.64], [-5.73, -5.17, 7.95], [-4.87, -3.55, 8.15], [-4.24, -1.85, 8.55], [-3.37, -4.46, 8.86], [-6.36, -0.84, 9.78], [-5.49, -3.39, 9.87], [-4.84, -1.74, 10.29], [-8.78, -0.17, 10.58], [-7.24, -4.5, 10.89], [-8.18, -2.41, 11.1], [-7.27, -0.84, 11.37], [-4.24, -5.58, 11.76], [-5.75, -1.73, 11.9], [-6.36, -4.56, 12.96], [-7.87, -0.7, 13.1], [-4.84, -5.45, 13.49], [-3.93, -3.87, 13.75], [-4.84, -1.77, 14.02], [-3.33, -6.11, 14.29], [-7.27, -4.53, 14.55], [-6.66, -2.85, 14.94], [-5.75, -5.43, 15.08], [-8.78, -1.82, 16.14], [-7.87, -4.4, 16.28], [-7.27, -2.71, 16.67], [-6.36, -1.14, 16.93], [-4.84, -5.47, 17.2], [-5.75, -3.37, 17.47], [-4.84, -1.8, 17.73], [-9.09, -0.11, 18.12], [-8.18, -2.69, 18.26], [-3.93, -5.52, 19.32], [-5.42, -1.67, 19.48], [-7.26, -6.42, 19.82], [-6.36, -4.85, 20.19], [-7.24, -2.74, 20.3], [-8.18, -0.65, 20.64], [-4.83, -5.52, 20.91], [-4.23, -3.84, 21.34], [-3.34, -6.42, 21.45], [-6.33, -2.8, 22.57], [-5.39, -5.39, 22.75], [-4.8, -3.67, 23.06], [-8.84, -2.07, 23.14], [-7.31, -6.51, 23.31], [-3.21, -4.3, 23.87], [-7.31, -2.56, 24.08], [-5.14, -0.44, 25.39], [-5.47, -3.67, 24.77], [-8.75, -3.65, 6.64], [-7.75, -6.12, 6.66], [-2.52, -4.62, 7.32], [-1.55, -3.0, 7.3], [-2.26, -0.76, 7.64], [-0.89, -5.17, 7.95], [-0.02, -3.55, 8.15], [-9.08, -1.85, 8.55], [-8.22, -4.46, 8.86], [-1.51, -0.84, 9.78], [-0.65, -3.39, 9.87], [-9.69, -1.74, 10.29], [-3.94, -0.17, 10.58], [-2.4, -4.5, 10.89], [-3.34, -2.41, 11.1], [-2.42, -0.84, 11.37], [-9.09, -5.58, 11.76], [-0.91, -1.73, 11.9], [-1.51, -4.56, 12.96], [-3.02, -0.7, 13.1], [-0.0, -5.45, 13.49], [-8.78, -3.87, 13.75], [-0.0, -1.77, 14.02], [-8.18, -6.11, 14.29], [-2.42, -4.53, 14.55], [-1.82, -2.85, 14.94], [-0.91, -5.43, 15.08], [-3.93, -1.82, 16.14], [-3.02, -4.4, 16.28], [-2.42, -2.71, 16.67], [-1.51, -1.14, 16.93], [-0.0, -5.47, 17.2], [-0.91, -3.37, 17.47], [-9.69, -1.8, 17.73], [-4.24, -0.11, 18.12], [-3.33, -2.69, 18.26], [-8.78, -5.52, 19.32], [-0.61, -1.66, 19.47], [-2.43, -6.43, 19.82], [-1.53, -4.84, 20.16], [-2.45, -2.73, 20.3], [-3.33, -0.61, 20.71], [-0.01, -5.54, 20.87], [-9.03, -3.86, 21.28], [-8.2, -6.44, 21.41], [-1.48, -2.8, 22.46], [-0.53, -5.41, 22.67], [-9.63, -3.68, 22.95], [-3.94, -2.11, 23.25], [-2.51, -6.42, 23.5], [-8.11, -4.22, 23.91], [-2.29, -2.72, 24.07], [-9.31, -12.81, 25.49], [-0.74, -3.72, 24.58], [-1.49, -10.08, 6.64], [-0.49, -12.55, 6.66], [-4.95, -11.05, 7.32], [-3.97, -9.43, 7.3], [-4.68, -7.2, 7.64], [-3.31, -11.61, 7.95], [-2.44, -9.98, 8.15], [-1.81, -8.29, 8.55], [-0.95, -10.89, 8.86], [-3.93, -7.28, 9.78], [-3.07, -9.82, 9.87], [-2.42, -8.17, 10.29], [-6.36, -6.6, 10.58], [-4.82, -10.93, 10.89], [-5.76, -8.84, 11.1], [-4.85, -7.27, 11.37], [-1.82, -12.02, 11.76], [-3.33, -8.16, 11.9], [-3.93, -10.99, 12.96], [-5.45, -7.13, 13.1], [-2.42, -11.88, 13.49], [-1.51, -10.31, 13.75], [-2.42, -8.21, 14.02], [-0.91, -12.54, 14.29], [-4.84, -10.97, 14.55], [-4.24, -9.28, 14.94], [-3.33, -11.86, 15.08], [-6.36, -8.25, 16.14], [-5.45, -10.83, 16.28], [-4.84, -9.14, 16.67], [-3.93, -7.57, 16.93], [-2.42, -11.9, 17.2], [-3.33, -9.8, 17.47], [-2.42, -8.23, 17.73], [-6.66, -6.54, 18.12], [-5.75, -9.12, 18.26], [-1.51, -11.95, 19.32], [-3.03, -8.1, 19.48], [-4.83, -12.85, 19.83], [-3.95, -11.25, 20.21], [-4.86, -9.17, 20.32], [-5.76, -7.08, 20.7], [-2.4, -11.9, 20.91], [-1.81, -10.22, 21.38], [-0.91, -12.83, 21.42], [-3.94, -9.34, 22.74], [-2.83, -11.84, 22.76], [-2.34, -10.11, 23.15], [-6.38, -8.6, 23.34], [-4.67, -0.03, 23.29], [-0.68, -10.62, 23.82], [-4.98, -9.32, 24.22], [-3.84, -6.9, 25.24], [-2.82, -10.25, 24.92], [-6.33, -10.08, 6.64], [-5.33, -12.55, 6.66], [-0.1, -11.05, 7.32], [-8.82, -9.43, 7.3], [-9.53, -7.2, 7.64], [-8.15, -11.61, 7.95], [-7.29, -9.98, 8.15], [-6.66, -8.29, 8.55], [-5.79, -10.89, 8.86], [-8.78, -7.28, 9.78], [-7.92, -9.82, 9.87], [-7.26, -8.17, 10.29], [-1.51, -6.6, 10.58], [-9.67, -10.93, 10.89], [-0.91, -8.84, 11.1], [-0.0, -7.27, 11.37], [-6.66, -12.02, 11.76], [-8.18, -8.16, 11.9], [-8.78, -10.99, 12.96], [-0.6, -7.13, 13.1], [-7.27, -11.88, 13.49], [-6.36, -10.31, 13.75], [-7.27, -8.21, 14.02], [-5.75, -12.54, 14.29], [-9.69, -10.97, 14.55], [-9.09, -9.28, 14.94], [-8.18, -11.86, 15.08], [-1.51, -8.25, 16.14], [-0.6, -10.83, 16.28], [-0.0, -9.14, 16.67], [-8.78, -7.57, 16.93], [-7.27, -11.9, 17.2], [-8.18, -9.8, 17.47], [-7.27, -8.23, 17.73], [-1.82, -6.54, 18.12], [-0.91, -9.12, 18.26], [-6.36, -11.95, 19.32], [-7.86, -8.09, 19.47], [-9.68, -12.85, 19.81], [-8.79, -11.27, 20.15], [-0.01, -9.18, 20.3], [-0.91, -7.09, 20.65], [-7.27, -11.96, 20.88], [-6.64, -10.29, 21.35], [-5.77, -12.86, 21.43], [-8.72, -9.15, 22.49], [-7.85, -11.87, 22.67], [-7.31, -10.18, 23.03], [-1.58, -8.45, 23.31], [-0.05, -0.05, 23.37], [-5.76, -10.92, 23.88], [-9.63, -8.91, 24.07], [-7.66, -6.39, 25.45], [-8.01, -10.22, 24.7], [-0.36, -10.79, 38.16], [-3.59, -11.86, 37.85], [-1.98, -0.07, 35.16], [-1.98, -9.73, 35.48], [-0.37, -10.81, 32.48], [-3.6, -11.88, 32.48], [-2.11, -0.13, 29.74], [-1.98, -9.79, 29.55], [-0.88, -11.14, 26.28], [-3.9, -11.92, 27.38], [-0.36, -4.36, 38.16], [-3.59, -5.43, 37.85], [-1.98, -6.51, 35.16], [-1.98, -3.3, 35.48], [-0.37, -4.38, 32.48], [-3.6, -5.45, 32.48], [-1.8, -6.56, 29.86], [-1.83, -3.3, 29.33], [-9.25, -4.96, 26.19], [-2.7, -5.25, 27.3], [-3.59, -8.65, 38.16], [-6.82, -9.72, 37.85], [-5.21, -10.8, 35.16], [-5.21, -7.58, 35.48], [-3.6, -8.67, 32.48], [-6.83, -9.74, 32.48], [-5.39, -10.68, 29.75], [-5.19, -7.43, 29.38], [-3.41, -8.6, 26.64], [-6.85, -9.2, 27.22], [-3.59, -2.21, 38.16], [-6.82, -3.29, 37.85], [-5.21, -4.36, 35.16], [-5.21, -1.15, 35.48], [-3.6, -2.23, 32.48], [-6.83, -3.3, 32.48], [-5.05, -4.25, 29.7], [-5.43, -1.02, 29.34], [-4.16, -2.13, 26.36], [-7.08, -2.94, 27.48], [-6.82, -6.5, 38.16], [-0.36, -7.57, 37.85], [-8.44, -8.65, 35.16], [-8.44, -5.44, 35.48], [-6.83, -6.52, 32.48], [-0.37, -7.59, 32.48], [-8.45, -8.74, 29.88], [-8.15, -5.51, 29.36], [-5.62, -5.73, 26.0], [-0.32, -7.91, 27.32], [-6.82, -0.07, 38.16], [-0.36, -1.14, 37.85], [-8.44, -2.22, 35.16], [-8.44, -11.87, 35.48], [-6.83, -0.09, 32.48], [-0.37, -1.16, 32.48], [-8.5, -2.23, 29.98], [-8.53, -11.93, 29.2], [-7.06, -12.22, 25.83], [-0.22, -1.45, 27.28]], "relaxed_positions_A": [[-3.91, -3.65, 6.64], [-2.91, -6.12, 6.66], [-7.37, -4.62, 7.32], [-6.4, -3.0, 7.3], [-7.11, -0.76, 7.64], [-5.73, -5.17, 7.95], [-4.87, -3.55, 8.15], [-4.24, -1.85, 8.55], [-3.37, -4.46, 8.86], [-6.36, -0.84, 9.78], [-5.49, -3.39, 9.87], [-4.84, -1.74, 10.29], [-8.78, -0.17, 10.58], [-7.24, -4.5, 10.89], [-8.18, -2.41, 11.1], [-7.27, -0.84, 11.37], [-4.24, -5.58, 11.76], [-5.75, -1.73, 11.9], [-6.36, -4.56, 12.96], [-7.87, -0.7, 13.1], [-4.84, -5.45, 13.49], [-3.93, -3.87, 13.75], [-4.84, -1.77, 14.02], [-3.33, -6.11, 14.29], [-7.27, -4.53, 14.55], [-6.66, -2.85, 14.94], [-5.75, -5.43, 15.08], [-8.78, -1.82, 16.14], [-7.87, -4.4, 16.28], [-7.27, -2.71, 16.67], [-6.36, -1.14, 16.93], [-4.84, -5.47, 17.2], [-5.75, -3.37, 17.47], [-4.84, -1.8, 17.73], [-9.09, -0.11, 18.12], [-8.18, -2.69, 18.26], [-3.93, -5.52, 19.32], [-5.44, -1.66, 19.45], [-7.27, -6.42, 19.84], [-6.34, -4.86, 20.1], [-7.22, -2.72, 20.36], [-8.18, -0.64, 20.61], [-4.81, -5.48, 20.87], [-4.22, -3.79, 21.21], [-3.34, -6.39, 21.46], [-6.26, -2.73, 22.5], [-5.33, -5.29, 22.63], [-4.72, -3.59, 22.95], [-8.68, -2.08, 23.16], [-9.81, -8.51, 24.79], [-3.15, -4.28, 23.67], [-7.12, -2.62, 24.14], [-5.02, -0.72, 25.61], [-5.42, -3.58, 24.62], [-8.75, -3.65, 6.64], [-7.75, -6.12, 6.66], [-2.52, -4.62, 7.32], [-1.55, -3.0, 7.3], [-2.26, -0.76, 7.64], [-0.89, -5.17, 7.95], [-0.02, -3.55, 8.15], [-9.08, -1.85, 8.55], [-8.22, -4.46, 8.86], [-1.51, -0.84, 9.78], [-0.65, -3.39, 9.87], [-9.69, -1.74, 10.29], [-3.94, -0.17, 10.58], [-2.4, -4.5, 10.89], [-3.34, -2.41, 11.1], [-2.42, -0.84, 11.37], [-9.09, -5.58, 11.76], [-0.91, -1.73, 11.9], [-1.51, -4.56, 12.96], [-3.02, -0.7, 13.1], [0.0, -5.45, 13.49], [-8.78, -3.87, 13.75], [0.0, -1.77, 14.02], [-8.18, -6.11, 14.29], [-2.42, -4.53, 14.55], [-1.82, -2.85, 14.94], [-0.91, -5.43, 15.08], [-3.93, -1.82, 16.14], [-3.02, -4.4, 16.28], [-2.42, -2.71, 16.67], [-1.51, -1.14, 16.93], [0.0, -5.47, 17.2], [-0.91, -3.37, 17.47], [-9.69, -1.8, 17.73], [-4.24, -0.11, 18.12], [-3.33, -2.69, 18.26], [-8.78, -5.52, 19.32], [-0.6, -1.66, 19.44], [-2.41, -6.42, 19.87], [-1.5, -4.84, 20.14], [-2.41, -2.7, 20.37], [-3.34, -0.6, 20.63], [0.01, -5.5, 20.92], [-8.98, -3.82, 21.26], [-8.15, -6.39, 21.42], [-1.36, -2.69, 22.49], [-0.47, -5.33, 22.67], [-9.52, -3.64, 22.98], [-3.79, -2.08, 23.03], [-2.98, -6.51, 23.88], [-7.98, -4.24, 23.95], [-2.26, -2.75, 24.03], [-9.45, -13.0, 25.47], [-0.67, -3.66, 24.58], [-1.49, -10.08, 6.64], [-0.49, -12.55, 6.66], [-4.95, -11.05, 7.32], [-3.97, -9.43, 7.3], [-4.68, -7.2, 7.64], [-3.31, -11.61, 7.95], [-2.44, -9.98, 8.15], [-1.81, -8.29, 8.55], [-0.95, -10.89, 8.86], [-3.93, -7.28, 9.78], [-3.07, -9.82, 9.87], [-2.42, -8.17, 10.29], [-6.36, -6.6, 10.58], [-4.82, -10.93, 10.89], [-5.76, -8.84, 11.1], [-4.85, -7.27, 11.37], [-1.82, -12.02, 11.76], [-3.33, -8.16, 11.9], [-3.93, -10.99, 12.96], [-5.45, -7.13, 13.1], [-2.42, -11.88, 13.49], [-1.51, -10.31, 13.75], [-2.42, -8.21, 14.02], [-0.91, -12.54, 14.29], [-4.84, -10.97, 14.55], [-4.24, -9.28, 14.94], [-3.33, -11.86, 15.08], [-6.36, -8.25, 16.14], [-5.45, -10.83, 16.28], [-4.84, -9.14, 16.67], [-3.93, -7.57, 16.93], [-2.42, -11.9, 17.2], [-3.33, -9.8, 17.47], [-2.42, -8.23, 17.73], [-6.66, -6.54, 18.12], [-5.75, -9.12, 18.26], [-1.51, -11.95, 19.32], [-3.04, -8.09, 19.47], [-4.85, -12.84, 19.84], [-3.96, -11.25, 20.15], [-4.9, -9.21, 20.48], [-5.76, -7.07, 20.73], [-2.42, -11.89, 20.94], [-1.87, -10.22, 21.4], [-0.93, -12.85, 21.38], [-4.11, -9.65, 22.75], [-2.9, -11.93, 22.68], [-2.37, -10.15, 23.24], [-6.47, -8.97, 23.42], [-4.65, -0.17, 23.37], [-0.87, -10.86, 23.83], [-5.09, -9.8, 24.25], [-5.07, -7.07, 25.06], [-3.04, -10.47, 24.97], [-6.33, -10.08, 6.64], [-5.33, -12.55, 6.66], [-0.1, -11.05, 7.32], [-8.82, -9.43, 7.3], [-9.53, -7.2, 7.64], [-8.15, -11.61, 7.95], [-7.29, -9.98, 8.15], [-6.66, -8.29, 8.55], [-5.79, -10.89, 8.86], [-8.78, -7.28, 9.78], [-7.92, -9.82, 9.87], [-7.26, -8.17, 10.29], [-1.51, -6.6, 10.58], [-9.67, -10.93, 10.89], [-0.91, -8.84, 11.1], [-0.0, -7.27, 11.37], [-6.66, -12.02, 11.76], [-8.18, -8.16, 11.9], [-8.78, -10.99, 12.96], [-0.6, -7.13, 13.1], [-7.27, -11.88, 13.49], [-6.36, -10.31, 13.75], [-7.27, -8.21, 14.02], [-5.75, -12.54, 14.29], [-9.69, -10.97, 14.55], [-9.09, -9.28, 14.94], [-8.18, -11.86, 15.08], [-1.51, -8.25, 16.14], [-0.6, -10.83, 16.28], [0.0, -9.14, 16.67], [-8.78, -7.57, 16.93], [-7.27, -11.9, 17.2], [-8.18, -9.8, 17.47], [-7.27, -8.23, 17.73], [-1.82, -6.54, 18.12], [-0.91, -9.12, 18.26], [-6.36, -11.95, 19.32], [-7.87, -8.1, 19.46], [-9.7, -12.83, 19.82], [-8.8, -11.27, 20.09], [-0.03, -9.17, 20.47], [-0.9, -7.07, 20.66], [-7.29, -11.94, 20.9], [-6.79, -10.31, 21.4], [-5.79, -12.85, 21.43], [-8.88, -9.0, 22.6], [-8.03, -11.89, 22.63], [-7.75, -10.17, 23.08], [-1.96, -8.45, 23.53], [-0.19, -0.17, 23.36], [-5.8, -11.37, 24.04], [-12.23, -5.74, 26.66], [-8.49, -6.76, 25.26], [-8.13, -10.41, 24.8], [-0.75, -10.71, 38.26], [-3.99, -11.79, 37.95], [-2.38, 0.0, 35.27], [-2.37, -9.65, 35.58], [-0.77, -10.74, 32.59], [-4.0, -11.81, 32.59], [-2.23, 0.07, 29.72], [-2.5, -9.57, 29.58], [-1.07, -11.26, 26.14], [-4.26, -11.99, 27.28], [-0.75, -4.28, 38.26], [-3.99, -5.35, 37.95], [-2.38, -6.43, 35.27], [-2.37, -3.22, 35.58], [-0.77, -4.3, 32.59], [-4.0, -5.37, 32.59], [-2.62, -6.32, 29.56], [-2.46, -3.11, 29.78], [-9.34, -5.03, 26.24], [-5.53, -5.59, 26.86], [-3.98, -8.57, 38.26], [-7.21, -9.64, 37.95], [-5.61, -10.72, 35.27], [-5.6, -7.51, 35.58], [-4.0, -8.59, 32.59], [-7.23, -9.66, 32.59], [-5.66, -10.64, 29.71], [-6.16, -7.46, 29.15], [-3.91, -8.47, 26.46], [-7.38, -9.49, 27.21], [-3.98, -2.14, 38.26], [-7.21, -3.21, 37.95], [-5.61, -4.29, 35.27], [-5.6, -1.08, 35.58], [-4.0, -2.16, 32.59], [-7.23, -3.23, 32.59], [-5.72, -4.38, 29.89], [-5.72, -1.06, 29.43], [-4.1, -2.45, 26.56], [-7.23, -2.93, 27.45], [-7.21, -6.43, 38.26], [-0.76, -7.5, 37.95], [-8.84, -8.58, 35.27], [-8.83, -5.37, 35.58], [-7.23, -6.45, 32.59], [-0.77, -7.52, 32.59], [-9.03, -8.97, 29.99], [-8.88, -5.7, 29.62], [-6.99, -6.67, 23.63], [-0.75, -7.98, 27.47], [-7.21, 0.01, 38.26], [-0.76, -1.07, 37.95], [-8.84, -2.14, 35.27], [-8.83, -11.8, 35.58], [-7.23, -0.01, 32.59], [-0.77, -1.09, 32.59], [-8.9, -2.25, 29.99], [-8.58, -12.08, 29.01], [-7.17, -12.54, 25.71], [-0.35, -1.54, 27.21]], "largest_force_eV_per_A": 0.149}, "notes_on_the_results": {"known_limit": "The crystals have begun to react or mix, which the values include, where atoms have lost at least half of their shortest bonds to their own crystal and are bonded to the other: 8 O of CdAs₂O₆ (from As to La), 1 As of CdAs₂O₆ (from O to La) and 1 La of LaCd (from Cd to O). Against measurements of liquid metals on crystals with a gap, this method's works of separation did worse than predicting no change. They are those of ideal, clean faces, and can be many times the measured ones, above all on diamond, SiC and nitrides.", "warnings": ["The Fermi level has reached r²SCAN's own conduction band, whose carriers hold it back, so the barriers are less sure. The edges are read just behind the relaxed atoms.", "The interface has rearranged, moving an atom of As in CdAs₂O₆ by 5.0 Å and an atom of La in LaCd by 3.3 Å. The work includes that, and another search could end elsewhere."]}, "run_times": ["structure search with the learned potential PET-MAD and D3 (276 atoms): 1,099 s on 16 vCPUs (AMD EPYC).", "r²SCAN+rVV10 potentials and edges of a bulk crystal in our DFT code (9 atoms): 6 s on 16 vCPUs (AMD EPYC).", "HSE06 band edges of a bulk crystal in our DFT code (9 atoms): 12 s on 16 vCPUs (AMD EPYC).", "r²SCAN+rVV10 relaxation of a slab in our DFT code, 5 runs (60 to 276 atoms): 41 to 3,664 s each on 16 vCPUs (AMD EPYC, Intel Xeon).", "r²SCAN+rVV10 single point of a slab in our DFT code, 2 runs (216 to 276 atoms): 450 to 505 s each on 60 vCPUs (AMD EPYC).", "r²SCAN+rVV10 single point of a slab in our DFT code (60 atoms): 147 s on 16 vCPUs (AMD EPYC)."]}